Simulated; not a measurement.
{"step": "Al(CH3)* → Al* + CH3*", "face": "D0₂₃-ZrAl₃(110)", "method": "r²SCAN+rVV10 single points in two plane-wave PAW programs, our DFT code and VASP 6.6.1 (at 600 eV, mostly on its GW or hard potentials, with real-space projectors and from a rough start in RPBE), on a saddle and the minima on its two sides, as rev-vdW-DF2 made them from a learned potential's path. They share the slab of 84 atoms, the k-mesh and the smearing. Both values are without spin, so that they can be compared. rev-vdW-DF2 found no moment at the saddle, though r²SCAN may have a lower, magnetic state. The minima needn't be the lowest states of the reactants and products, and a star marks what is adsorbed. This tests the programs, and says nothing of the functional's own error.", "bonded": {"before": "Al to 5 Al", "top": "Al to 5 Al; C to 1 Al", "after": "Al to 5 Al; C to 1 Al"}, "top_above_the_minimum_before_it_eV": {"our DFT code": 0.896, "VASP": 0.891, "difference": "0.005 eV, 0.6% of their mean size"}, "top_above_the_minimum_after_it_eV": {"our DFT code": 0.333, "VASP": 0.328, "difference": "0.005 eV, 1.5% of their mean size"}, "run_times": ["r²SCAN+rVV10 single point on a slab in our DFT code, with a search for lower electronic states, 3 runs (89 atoms): 232 to 271 s each on 16 vCPUs (Intel Xeon)."]}